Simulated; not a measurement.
{"series": "Cl at the grain boundaries of Ir (fcc)", "what_changes": "the boundary", "about": "These values are gathered from the members' own records, and the series may have further members that aren't given here. A pair of members is compared in the methods that have both. The methods disagree on it if two put it in opposite orders, each by more than any stated margin, and it's otherwise too close to tell if one is within that margin. Signs are counted likewise. A percentage is null where the mean size is within the margin. Agreement between methods doesn't show that they're right.", "quantities": [{"quantity": "segregation energy, in eV: the guest's lowest form at the boundary less its lowest in the bulk, so negative where it's bound", "methods_and_checks": ["r²SCAN relaxations, from a learned potential's search, with the other methods as single points on those structures, scaled to their own lattices. They're at 0 K, with one guest in a small periodic cell. In our tests on 14 cases in metals, twice the area moved the lowest segregation energy by 0.04 eV on average (6% of the mean size, and at most 0.20 eV), and the change in the work of separation by 0.05 eV on average (5% of the mean size, and at most 0.39 eV). Harder searches on other potentials found a form over 0.05 eV lower, in the bulk or at the boundary, in none of 40 random cases, and on the faces in 1 of 40. This sort missed its lab check, of segregation energies in metals. Differences between guests' enthalpies in one metal were off by 0.43 eV, or 139% of their measured size. The median of three of our higher-energy boundaries stood for a polycrystal. Ours is the lowest site's energy at 0 K, while a measurement is made hot, and averages over many sites."], "members": [{"member": "Σ3 (111)[1-10] symmetric tilt boundary", "r²SCAN": -0.19, "PBEsol": -0.17, "RPBE": -0.16}, {"member": "Σ11 (113)[1-10] symmetric tilt boundary", "r²SCAN": -1.23, "PBEsol": -1.13, "RPBE": -1.11}, {"member": "Σ3 (112)[1-10] symmetric tilt boundary", "r²SCAN": -1.72, "PBEsol": -1.61, "RPBE": -1.57}, {"member": "Σ9 (221)[1-10] symmetric tilt boundary", "r²SCAN": -1.86, "PBEsol": -1.79, "RPBE": -1.7}, {"member": "Σ5 (001) twist boundary", "r²SCAN": -2.05, "PBEsol": -1.9, "RPBE": -1.84}, {"member": "Σ7 (321)[-111] symmetric tilt boundary", "r²SCAN": -2.24, "PBEsol": -2.19, "RPBE": -2.05}, {"member": "Σ9 (114)[1-10] symmetric tilt boundary", "r²SCAN": -2.15, "PBEsol": -2.08, "RPBE": -2.0}, {"member": "Σ5 (210)[001] symmetric tilt boundary", "r²SCAN": -2.0, "PBEsol": -1.78, "RPBE": -1.85}, {"member": "Σ5 (310)[001] symmetric tilt boundary", "r²SCAN": -2.32, "PBEsol": -2.13, "RPBE": -2.13}], "agreement": {"margin": 0.05, "all methods": {"on_each_member's_sign": {"agree": 9, "disagree": 0}, "on_each_pair's_order": {"agree": 31, "disagree": 1, "too_close_to_tell": 4}}, "PBEsol against r²SCAN": {"on_each_member's_sign": {"agree": 9, "disagree": 0}, "on_each_pair's_order": {"agree": 32, "disagree": 1, "too_close_to_tell": 3}, "mean_difference": 0.109, "mean_absolute_difference_as_percent_of_the_mean_size": 6.2, "mean_absolute_difference_in_changes_between_members_as_percent_of_their_mean_size": 11.3}, "RPBE against r²SCAN": {"on_each_member's_sign": {"agree": 9, "disagree": 0}, "on_each_pair's_order": {"agree": 34, "disagree": 0, "too_close_to_tell": 2}, "mean_difference": 0.15, "mean_absolute_difference_as_percent_of_the_mean_size": 8.6, "mean_absolute_difference_in_changes_between_members_as_percent_of_their_mean_size": 8.1}}}, {"quantity": "change in the ideal work of separation, in eV for each guest, when the boundary is parted into two free faces, with the guest in its lowest form on or just under either face", "methods_and_checks": ["r²SCAN relaxations, from a learned potential's search, with the other methods as single points on those structures, scaled to their own lattices. They're at 0 K, with one guest in a small periodic cell. In our tests on 14 cases in metals, twice the area moved the lowest segregation energy by 0.04 eV on average (6% of the mean size, and at most 0.20 eV), and the change in the work of separation by 0.05 eV on average (5% of the mean size, and at most 0.39 eV). Harder searches on other potentials found a form over 0.05 eV lower, in the bulk or at the boundary, in none of 40 random cases, and on the faces in 1 of 40. This sort passed its lab check, of the sign of a guest's effect on cohesion in metals. Most of those measurements are loose, and the size of the change is unchecked."], "members": [{"member": "Σ3 (111)[1-10] symmetric tilt boundary", "r²SCAN": -6.08, "PBEsol": -5.83, "RPBE": -5.75}, {"member": "Σ11 (113)[1-10] symmetric tilt boundary", "r²SCAN": -5.74, "PBEsol": -5.57, "RPBE": -5.54}, {"member": "Σ3 (112)[1-10] symmetric tilt boundary", "r²SCAN": -5.34, "PBEsol": -5.16, "RPBE": -5.17}, {"member": "Σ9 (221)[1-10] symmetric tilt boundary", "r²SCAN": -4.97, "PBEsol": -4.78, "RPBE": -4.84}, {"member": "Σ5 (001) twist boundary", "r²SCAN": -4.59, "PBEsol": -4.43, "RPBE": -4.43}, {"member": "Σ7 (321)[-111] symmetric tilt boundary", "r²SCAN": -4.73, "PBEsol": -4.49, "RPBE": -4.6}, {"member": "Σ9 (114)[1-10] symmetric tilt boundary", "note": "The parted cell's thin grains or its second boundary changed as it relaxed. ", "r²SCAN": -4.7, "PBEsol": -4.47, "RPBE": -4.55}, {"member": "Σ5 (210)[001] symmetric tilt boundary", "note": "So its faces are metastable, and the value of a guest that disturbs them is unsure by up to about 0.5 eV.", "r²SCAN": -5.25, "PBEsol": -5.19, "RPBE": -4.98}, {"member": "Σ5 (310)[001] symmetric tilt boundary", "r²SCAN": -4.83, "PBEsol": -4.71, "RPBE": -4.7}], "agreement": {"margin": 0.05, "all methods": {"on_each_member's_sign": {"agree": 9, "disagree": 0}, "on_each_pair's_order": {"agree": 33, "disagree": 0, "too_close_to_tell": 3}}, "PBEsol against r²SCAN": {"on_each_member's_sign": {"agree": 9, "disagree": 0}, "on_each_pair's_order": {"agree": 33, "disagree": 0, "too_close_to_tell": 3}, "mean_difference": 0.178, "mean_absolute_difference_as_percent_of_the_mean_size": 3.5, "mean_absolute_difference_in_changes_between_members_as_percent_of_their_mean_size": 11.9}, "RPBE against r²SCAN": {"on_each_member's_sign": {"agree": 9, "disagree": 0}, "on_each_pair's_order": {"agree": 35, "disagree": 0, "too_close_to_tell": 1}, "mean_difference": 0.186, "mean_absolute_difference_as_percent_of_the_mean_size": 3.6, "mean_absolute_difference_in_changes_between_members_as_percent_of_their_mean_size": 12.9}}}]}